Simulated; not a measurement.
{"formula": "SrPt2Sb2", "space_group": "I4/mmm", "property": "plasma frequency and Fermi velocity", "method": {"name": "r²SCAN", "program": "The DFT code and BoltzTraP2 26.3.1", "known_error": "In our tests on 28 metals, its plasma frequencies missed the measured ones by 13% in the median and were mostly too high, most of all in the magnets Fe and FeSn, at 1.7 and 2.6 times the measured."}, "notes": ["BoltzTraP2 interpolated the bands from 161 irreducible k-points. The sums over the Fermi surface are at 300 K, without spin–orbit coupling. The plasma frequency is Drude's, unscreened. All electrons are taken to have one mean free path λ, which isn't calculated. Correlations that make electrons heavier are left out."], "caution": "The crystal's structure or ground state is in some doubt; see the notes after the results.", "values": {"plasma_frequency_eV": 4.91, "rms_fermi_velocity_1e5_m_per_s": 7.82, "resistivity_times_mean_free_path_1e-16_ohm_m2": 16.3, "lowest_plasma_frequency_eV": 4.82, "highest_plasma_frequency_eV": 5.07, "resistivity_times_mean_free_path_along_best_axis_1e-16_ohm_m2": 15.6, "resistivity_times_mean_free_path_along_worst_axis_1e-16_ohm_m2": 16.7}, "structure": {"cell": {"a": 4.746, "c": 10.719}, "sites": [["Sr", "2a", 0, 0, 0], ["Pt", "4d", 0, 0.5, 0.25], ["Sb", "4e", 0, 0, 0.3625]], "relaxed_in": "r²SCAN", "starting_structure": "a guess, made by putting other elements into another crystal's structure, and relaxing or resizing it with learned potentials"}, "ground_state": {"method": "r²SCAN", "program": "dft", "energy_above_hull_meV_per_atom": 100, "magnetic_order": "none"}, "notes_on_the_results": {"notes": ["The plasma frequency is 4.82 eV in the ab plane and 5.07 along c, with a root mean square of 4.91. On their own k-mesh, these sums have 0.36 states per eV and atom at the Fermi level.", "The resistivity times λ is 16.7 × 10⁻¹⁶ Ω m² in the ab plane and 15.6 along c, with a harmonic mean of 16.3.", "The remaining notes are on the crystal's structure and ground state.", "Another structure of this formula, one built by analogy with a form of SrPd₂Sb₂, in space group P4/nmm, lies 98 meV per atom below the crystal."]}, "run_times": {"this_property": ["r²SCAN single point with band energies, 3 runs (5 atoms, 400 k-points): from 9 s (bands at 161 k-points) to 44 s (bands at 320 k-points) on 4 vCPUs, summing to 72 s.", "BoltzTraP2, band interpolation and Boltzmann transport, 2 runs (5 atoms, 3 bands): 6 s (66 irreducible k-points) and 7 s (161 irreducible k-points) on 4 vCPUs (AMD EPYC).", "Together these used 5.7 vCPU-minutes."]}}